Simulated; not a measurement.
{"property": "nucleation of a metal on a surface: a small cluster, flat against heaped", "metal": "Au", "atoms": 2, "substrate": "monolayer 1T-SnS₂", "series": ["Au clusters on monolayer 1T-SnS₂, by the number of atoms", "Clusters of 2 atoms on monolayer 1T-SnS₂, by the metal", "Clusters of 2 Au atoms, by the substrate"], "slab": "It's one free-standing layer. Its cell has 48 atoms.", "method": "Plane-wave PAW DFT, with a dipole correction, a 2×2 k-mesh and 0.03 eV of Gaussian smearing, from which the energies are extrapolated to none. r²SCAN+rVV10 (cutoff 450 eV) chose the structures. PBEsol (420 eV) and rev-vdW-DF2 (420 eV) relaxed those again wherever they give a value, with no wider search. Each of these has its own lattice constant. HSE06+D3(BJ) (420 eV) gives single points on r²SCAN+rVV10's structures. In the DFT code each final energy had a search for lower electronic states with collinear spins, which doesn't try every magnetic order. There is no spin–orbit, zero-point or thermal term, and no vibrations were calculated. The free atom is in each method's lowest state, which needn't be the real atom's.", "search": "The learned potentials PET-MAD-S v1.6.0 and PET-OMat-S v1.0.0 (with D3) and a third one relaxed 350 random, grown and altered starts, and any that split or came within 4.3 Å of its periodic image was dropped. r²SCAN+rVV10 at 450 eV on a 1×1 k-mesh shifted off Γ began to relax 10 of their low structures, and went on with 5, of which 3 had the full settings. A potential also chose some of the relaxations' steps, but every structure here ends on DFT's own forces (at most 0.06 eV/Å, or 0.08 in the other relaxed methods).", "definitions": "A cluster is heaped if an atom sits on top of others, or stands over 1.2 Å above one and clearly further from the slab, so an upright one counts. Any other is called flat, and can be tilted, puckered or even three-dimensional. Either may be a saddle. One under which a bond of the slab has parted counts apart, as reacted. Reactions, alloying and defects weren't searched for. But for their difference, the energies are of the lower of flat and heaped, and a positive binding is a gain.", "known_errors": "This method missed our own marks against measurements. In r²SCAN+rVV10, dimers' binding on metals had a median error of 47% (0.09 eV; always guessing the measured median gives 34%), too strong in 6 of 14, with the right sign in 10 of 11 changes over 0.1 eV. Lone atoms' binding, nearly all on metals, had a median error of 26% (0.53 eV; always guessing the measured median gives 15%), too strong in 21 of 26, with the right sign in 48 of 62 changes over 0.1 eV. Whether the flat cluster of six is the lower gave the observed wetting in 50 of 59 pairs, and wrongly said 'wets' in 9 and 'does not wet' in 0, while guessing that metals alone are wetted gets 50. No nitride, silica or passivated face was among these. A search of twice the effort from another seed, on 25 random pairs of this sort, ended over 0.1 eV lower for 8 of 129 structures and as much higher for 1 (by at most 1.2 eV, or 11% of that one's binding against free atoms). It found 6 forms that the first hadn't, and missed 3. With a denser mesh (and a metal one layer thicker) or a wider sheet, the binding per atom of 12 clusters of four against free atoms moved by at most 0.09 eV (2%). Heaped less flat moved by at most 0.11 eV (10% of its mean size), but for one case whose new search missed the lowest heap, by 2.0 eV.", "doubts": ["Some of these results are doubtful; see the notes after them."], "energies_eV": {"heaped less flat, for the whole cluster (positive if flat is lower)": {"r²SCAN+rVV10": -0.08, "PBEsol": 0.16, "rev-vdW-DF2": -0.01, "HSE06+D3(BJ)": -0.1}, "binding per atom, against lone adatoms": {"r²SCAN+rVV10": 0.47, "PBEsol": 0.25, "rev-vdW-DF2": 0.29, "HSE06+D3(BJ)": 0.49}, "binding of the last atom, against a lone adatom": {"r²SCAN+rVV10": 0.93, "PBEsol": 0.5, "rev-vdW-DF2": 0.58, "HSE06+D3(BJ)": 0.98}, "energy per atom over the bulk metal": {"r²SCAN+rVV10": 1.82, "PBEsol": 1.6, "rev-vdW-DF2": 1.49}, "binding per atom, against free atoms": {"r²SCAN+rVV10": 2.0, "PBEsol": 2.13, "rev-vdW-DF2": 1.88, "HSE06+D3(BJ)": 1.81}}, "agreement_on_the_sign": {"heaped less flat, for the whole cluster (positive if flat is lower)": "the methods disagree", "binding per atom, against lone adatoms": "all 4 methods agree"}, "structures_in_r²SCAN+rVV10": {"surface_cell_ang": [[14.62, 0.0], [7.31, 12.66]], "flat": {"shape": "a line", "raised_atoms": 0, "distances_between_neighbours_ang": [2.57], "each_atom's_nearest_in_the_slab_ang": ["S 2.47", "S 2.49"], "heights_over_the_clean_slab's_highest_atom_but_H_ang": [1.71, 1.91], "largest_move_of_a_slab_atom_but_H_ang": 0.15, "bader_charge_e": 0.05, "atoms'_Hirshfeld_moments_muB": [0.0, 0.0], "moment_of_the_cell_muB": 0.0, "highest_filled_and_lowest_empty_level_on_the_mesh_from_the_vacuum_eV": [-5.82, -5.26], "binding_within_the_cluster_lifted_off_and_frozen_eV": 2.42, "binding_of_that_frozen_cluster_to_the_slab_eV": 1.49, "distance_to_its_periodic_image_ang": 12.5, "atoms_from_its_middle_ang": ["Au 0.00 1.28 -0.10", "Au 0.00 -1.28 0.10"], "nearest_slab_atoms_ang": ["S 0.00 3.10 -1.76", "S 0.00 -3.00 -1.70", "S -1.92 0.07 -1.91", "S 1.92 0.07 -1.91"]}, "heaped": {"shape": "a line", "raised_atoms": 1, "distances_between_neighbours_ang": [2.48], "each_atom's_nearest_in_the_slab_ang": ["S 4.70", "S 2.26"], "heights_over_the_clean_slab's_highest_atom_but_H_ang": [4.2, 2.03], "largest_move_of_a_slab_atom_but_H_ang": 0.07, "bader_charge_e": -0.1, "atoms'_Hirshfeld_moments_muB": [0.0, 0.0], "moment_of_the_cell_muB": 0.0, "highest_filled_and_lowest_empty_level_on_the_mesh_from_the_vacuum_eV": [-6.15, -5.42], "binding_within_the_cluster_lifted_off_and_frozen_eV": 2.47, "binding_of_that_frozen_cluster_to_the_slab_eV": 1.52, "distance_to_its_periodic_image_ang": 13.8, "atoms_from_its_middle_ang": ["Au 0.01 -0.59 1.09", "Au -0.01 0.59 -1.09"], "nearest_slab_atoms_ang": ["S -0.02 1.47 -3.18"]}}, "states_in_HSE06+D3(BJ)": {"flat": {"moment_of_the_cell_muB": 0.0, "highest_filled_and_lowest_empty_level_on_the_mesh_from_the_vacuum_eV": [-5.82, -5.06]}, "heaped": {"moment_of_the_cell_muB": 0.0, "highest_filled_and_lowest_empty_level_on_the_mesh_from_the_vacuum_eV": [-6.36, -5.24]}, "clean slab": {"band_edges_from_the_vacuum_on_a_3x3_mesh_through_Gamma_eV": [-7.41, -4.94]}, "D3's_part_of_heaped_less_flat_which_can_jump_with_coordination_eV": 0.32}, "lone_adatom": {"binding_against_the_free_atom_eV": {"r²SCAN+rVV10": 1.53, "PBEsol": 1.88, "rev-vdW-DF2": 1.59, "HSE06+D3(BJ)": 1.32}, "in_r²SCAN+rVV10": {"each_atom's_nearest_in_the_slab_ang": ["S 2.51, S 2.51, S 2.51"], "heights_over_the_clean_slab's_highest_atom_but_H_ang": [1.39], "largest_move_of_a_slab_atom_but_H_ang": 0.06, "bader_charge_e": 0.22, "atoms'_Hirshfeld_moments_muB": [0.1], "moment_of_the_cell_muB": 0.5, "work_function_eV": 5.1}}, "free_atom's_unpaired_electrons": {"r²SCAN+rVV10": 1.0, "PBEsol": 1.0, "rev-vdW-DF2": 1.0, "HSE06+D3(BJ)": 1.0}, "bulk_metal_cohesive_energy_eV": {"r²SCAN+rVV10": 3.82, "PBEsol": 3.73, "rev-vdW-DF2": 3.37}, "clean_slab_in_r²SCAN+rVV10": {"band_edges_from_the_vacuum_on_a_3x3_mesh_through_Gamma_eV": [-7.12, -5.16]}, "notes_on_the_results": {"doubts": ["With 1 Au a reacted structure lies lower in r²SCAN+rVV10, so the intact ones that the energies use are only metastable."]}, "run_times": ["relaxations with a learned potential, and not DFT, 5 runs (49 to 50 atoms): 1 to 6 s each on one shared H100.", "search for a cluster's structures on the learned potential PET-MAD-S v1.6.0, 2 runs (49 to 50 atoms): 61 to 155 s each on 8 vCPUs (AMD EPYC).", "search for a cluster's structures on the learned potential PET-OMat-S v1.0.0, 2 runs (49 to 50 atoms): 93 to 103 s each on 8 vCPUs (AMD EPYC, Intel Xeon).", "r²SCAN+rVV10 points of a first look at a cluster, in the DFT code, 6 runs (49 to 50 atoms): 69 to 185 s each on 8 vCPUs (AMD EPYC, AMD EPYC 9755, Intel Xeon).", "r²SCAN+rVV10 points of a first look at a cluster (first steps chosen on PET-MAD-S v1.6.0, corrected to them), in the DFT code, 7 runs (49 to 50 atoms): 91 to 279 s each on 8 vCPUs (AMD EPYC, AMD EPYC 9755, Intel Xeon).", "r²SCAN+rVV10 points of a first look at a cluster (first steps chosen on PET-OMat-S v1.0.0, corrected to them), in the DFT code, 5 runs (49 to 50 atoms): 95 to 167 s each on 8 vCPUs (AMD EPYC, AMD EPYC 9755, Intel Xeon).", "r²SCAN+rVV10 points that relax a cluster (first steps chosen on PET-OMat-S v1.0.0, corrected to them), in the DFT code, 2 runs (49 to 50 atoms): 58 to 146 s each on 8 vCPUs (AMD EPYC, Intel Xeon).", "r²SCAN+rVV10 points that relax a cluster, in the DFT code, 4 runs (49 to 50 atoms): 33 to 55 s each on 8 vCPUs (AMD EPYC, Intel Xeon).", "r²SCAN+rVV10 points that relax a cluster (first steps chosen on PET-MAD-S v1.6.0, corrected to them), in the DFT code, 3 runs (49 to 50 atoms): 78 to 245 s each on 8 vCPUs (AMD EPYC, Intel Xeon).", "r²SCAN+rVV10 points that relax a cluster, with the search for lower states (first steps chosen on PET-OMat-S v1.0.0, corrected to them), in the DFT code (50 atoms): 232 s on 16 vCPUs (AMD EPYC).", "r²SCAN+rVV10 points that relax a cluster, with the search for lower states, in the DFT code, 3 runs (49 to 50 atoms): 211 to 385 s each on 16 vCPUs (AMD EPYC, Intel Xeon).", "PBEsol points that relax a cluster, with the search for lower states (first steps chosen on PET-OMat-S v1.0.0, corrected to them), in the DFT code (50 atoms): 112 s on 16 vCPUs (AMD EPYC).", "rev-vdW-DF2 points that relax a cluster, with the search for lower states (first steps chosen on PET-OMat-S v1.0.0, corrected to them), in the DFT code (50 atoms): 174 s on 16 vCPUs (AMD EPYC).", "HSE06+D3(BJ) single point of a cluster on its slab, with the search for lower states, in the DFT code, 3 runs (49 to 50 atoms): 31 to 35 s each on one H100.", "r²SCAN+rVV10 single points of a cluster lifted off its slab, with the search for lower states, in the DFT code, 2 runs (2 atoms): 34 to 36 s each on 8 vCPUs (AMD EPYC).", "PBEsol points that relax a cluster, with the search for lower states, in the DFT code (50 atoms): 89 s on 16 vCPUs (AMD EPYC).", "rev-vdW-DF2 points that relax a cluster, with the search for lower states, in the DFT code (50 atoms): 99 s on 16 vCPUs (AMD EPYC).", "r²SCAN+rVV10 scan of a sheet's lattice constant in the DFT code (3 atoms): 14 s on 8 vCPUs (AMD EPYC).", "r²SCAN+rVV10 relaxation of a clean slab (48 atoms): 75 s on 16 vCPUs (AMD EPYC).", "test of whether clusters break a slab's bonds, on the learned potential PET-MAD-S v1.6.0 (52 atoms): 55 s on 4 vCPUs (AMD EPYC).", "test of whether clusters break a slab's bonds, on the learned potential PET-OMat-S v1.0.0 (52 atoms): 69 s on 4 vCPUs (AMD EPYC).", "drawing of a cluster's random starts, 14 runs (49 to 54 atoms): 2 to 6 s each on 4 vCPUs (AMD EPYC, Intel Xeon).", "r²SCAN+rVV10 points that relax a cluster, with the search for lower states (first steps chosen on PET-MAD-S v1.6.0, corrected to them), in the DFT code (49 atoms): 148 s on 16 vCPUs (AMD EPYC).", "PBEsol scan of a sheet's lattice constant in the DFT code (3 atoms): 15 s on 8 vCPUs (AMD EPYC).", "PBEsol relaxation of a clean slab, 2 runs (48 atoms): 13 to 287 s each on 16 vCPUs (AMD EPYC, Intel Xeon).", "PBEsol points that relax a cluster, with the search for lower states (first steps chosen on PET-MAD-S v1.6.0, corrected to them), in the DFT code (49 atoms): 203 s on 16 vCPUs (AMD EPYC).", "rev-vdW-DF2 scan of a sheet's lattice constant in the DFT code (3 atoms): 21 s on 8 vCPUs (AMD EPYC).", "rev-vdW-DF2 relaxation of a clean slab, 2 runs (48 atoms): 18 to 114 s each on 16 vCPUs (AMD EPYC, Intel Xeon 6975P-C).", "rev-vdW-DF2 points that relax a cluster, with the search for lower states (first steps chosen on PET-MAD-S v1.6.0, corrected to them), in the DFT code (49 atoms): 215 s on 16 vCPUs (AMD EPYC).", "r²SCAN+rVV10 single point of a clean slab, with the search for lower states, in the DFT code (48 atoms): 62 s on 16 vCPUs (AMD EPYC).", "r²SCAN+rVV10 states of a free atom in the DFT code (1 atoms): 21 s on 8 vCPUs (AMD EPYC).", "r²SCAN+rVV10 relaxation of a bulk metal in the DFT code (1 atoms): 8 s on 8 vCPUs (AMD EPYC).", "r²SCAN+rVV10 single point of a clean slab, for its band edges, in the DFT code (48 atoms): 9 s on one H200.", "PBEsol single point of a clean slab, with the search for lower states, in the DFT code (48 atoms): 36 s on 16 vCPUs (AMD EPYC).", "PBEsol states of a free atom in the DFT code (1 atoms): 10 s on 8 vCPUs (AMD EPYC).", "PBEsol relaxation of a bulk metal in the DFT code (1 atoms): 7 s on 8 vCPUs (AMD EPYC).", "rev-vdW-DF2 single point of a clean slab, with the search for lower states, in the DFT code (48 atoms): 49 s on 16 vCPUs (AMD EPYC).", "rev-vdW-DF2 states of a free atom in the DFT code (1 atoms): 17 s on 8 vCPUs (AMD EPYC).", "rev-vdW-DF2 relaxation of a bulk metal in the DFT code (1 atoms): 7 s on 8 vCPUs (AMD EPYC).", "HSE06+D3(BJ) single point of a clean slab, with the search for lower states, in the DFT code (48 atoms): 22 s on one H200.", "HSE06+D3(BJ) states of a free atom in the DFT code (1 atoms): 19 s on 8 vCPUs (AMD EPYC).", "HSE06+D3(BJ) single point of a clean slab, for its band edges, in the DFT code (48 atoms): 7 s on one H200."]}